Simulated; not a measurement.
{"material": "Pm-3m RuAl(111) on P-3m1 ZrS₂(0001)", "family": "metals on semiconductors and insulators", "design": {"substrate": "ZrS2", "film": "RuAl", "fit": 1}, "method": "One abrupt interface between two stoichiometric slabs in vacuum, at 0 K, with the film strained to the substrate. Indices are on the axes of each space group's standard setting. Each crystal was relaxed beforehand in r²SCAN+rVV10 in VASP. The learned potential PET-MAD ranked its faces and endings, and with D3 chose the arrangement, and but for magnetic metals and some other magnets set the film's thinning and inner displacements and each slab's far face, which DFT holds as they are. r²SCAN+rVV10 in our DFT code (PAW, 480 eV, dipole correction) relaxed up to 6 Å on each side of the interface, and the same atoms of each slab alone, for up to three pairs of endings. The values are those of the pair with the highest work of separation less the cost of its two cuts, which is the potential's less what the bare slabs gain in DFT. Band edges are those of the unstrained bulk crystals in HSE06, plus any spin–orbit shift from r²SCAN in VASP, lined up by the atoms' potentials in each slab's middle, and followed to the interface along any field there.", "check_against_measurements": {"summary": "The barriers were compared with published measurements on 249 pairs, whatever face was measured and with a pair's two barriers related by its measured gap, and were 0.45 eV off for electrons and 0.53 for holes (root mean square), with the largest misses on wide gaps. Their differences between two substrates under one metal beat predicting none, though for electrons only narrowly without the gaps of over 5 eV, but those between two metals on one substrate didn't: they were 0.44 eV off against 0.38, though 70% of those measured at 0.2 eV or more had the right sign. The works were compared with those of 62 pairs, mostly from liquid drops on ceramics or glass and then raised by 28% (the median by which the solid metals' calculated surface energies exceed their liquids' measured surface tensions), and were 0.76 J/m² too high on average, most of all on nitrides, SiC and diamond, and their differences were worse than predicting none (1.04 against 0.54 J/m²). The dipole is unchecked. Where two metals' barriers were calculated to differ by 0.65 eV or more, the measured difference was typically a third of that, so a ranking of metals is the calculation's, and may not hold in real contacts. The 25 electron barriers that were calculated at 0.6 eV or less, with 1.5 eV or more for holes, were 0.5 eV too low on average. About a fifth of the library was added after this comparison: most of its magnets, ordered alloys and semimetals, every crystal of over 24 atoms, and those with Pr, Nd or a noble gas. Eleven electron barriers with those metals, seven of them Cr's, were then 0.77 eV off, or 0.43 without Cr on BN, which was 2.2 eV too low. Three more were stopped unfinished.", "properties": {"electron barrier": {"bar": "missed, with an error in a change of substrate of 0.63 eV, against a bar of 0.40 and 1.31 for predicting no change", "least_change_taken_as_resolved": "0.65 eV"}, "hole barrier": {"bar": "missed, with an error in a change of substrate of 0.80 eV, against a bar of 0.40 and 1.71 for predicting no change", "least_change_taken_as_resolved": "0.8 eV"}}, "failed": {"a barrier's change between two metals on one substrate": "an error of 0.44 eV, against a bar of 0.40 and 0.38 for predicting no change", "work of separation": "an error in a change of 1.04 J/m², against a bar of 0.45 and 0.54 for predicting no change"}}, "known_limit": "Against measurements of liquid metals on crystals with a gap, this method's works of separation did worse than predicting no change. They are those of ideal, clean faces, and can be many times the measured ones, above all on diamond, SiC and nitrides.", "warnings": ["Nothing tests how far the two crystals would react in time, or whether this interface could be grown. Other faces, endings or oxygen contents can give very different values."], "caution": "Some of these results are doubtful; see the notes after them.", "substrate": {"formula": "ZrS2", "space_group": "P-3m1", "lattice_lengths_A": [3.678, 3.678, 5.856], "face": "(0001)", "cells_in_the_ending": 1, "outer_planes_before_relaxing": "S, Zr at 1.4 Å, S at 2.9 Å", "on_the_relaxed_bare_face": "each element's outermost atom lies at a depth of 0.0 Å for S and 1.4 Å for Zr", "hse06_gap_eV": 1.67, "r2scan_rvv10_gap_without_spin_orbit_coupling_eV": 1.17, "spin_orbit_coupling_included": true, "bare_ionisation_energy_eV": 6.84, "bare_electron_affinity_eV": 5.17}, "film": {"formula": "RuAl", "space_group": "Pm-3m", "lattice_lengths_A": [2.979, 2.979, 2.979], "face": "(111)", "cells_in_the_ending": 1, "outer_planes_before_relaxing": "Ru, Al at 0.9 Å, Ru at 1.7 Å, Al at 2.6 Å", "on_the_relaxed_bare_face": "each element's outermost atom lies at a depth of 0.0 Å for Ru and 0.6 Å for Al", "note": "The lattice lengths are the unstrained crystal's, and the bare levels the strained film's.", "bare_work_function_eV": 4.72}, "fit": "3 cells of RuAl(111) on 4 of ZrS₂(0001), with [11-2] along [11-20], in 46.9 Å² and 90 atoms; the film is strained by +0.8% and +0.8% in the plane and −0.3% along its normal", "values": {"electron_barrier_eV": 0.25, "hole_barrier_eV": 1.43, "work_of_separation_J_per_m2": 1.99, "shortest_distance_across_A": 2.16, "interface_dipole_eV": -0.69}, "standard_errors": {"electron_barrier_eV": 0.2, "hole_barrier_eV": 0.2, "interface_dipole_eV": 0.2}, "definitions": {"electron_barrier_eV": "The substrate's conduction edge less the Fermi level.", "hole_barrier_eV": "The Fermi level less the substrate's valence edge.", "work_of_separation_J_per_m2": "The energy to part the interface into two relaxed slabs, with the film still strained.", "shortest_distance_across_A": "The shortest distance between an atom of the substrate and one of the film.", "interface_dipole_eV": "How far joining raises the film's levels against the substrate's, from where a common vacuum level puts them.", "standard_errors": "Rough allowances for tied endings, a field in a slab, charge in r²SCAN's bands or a semimetal's gap on the k-mesh. They aren't statistical, and leave out the method's own error."}, "search": ["the learned potential PET-MAD, with D3's dispersion, relaxed 32 placings of 2 pairs of endings, and has a work of separation of 2.20 J/m² for this one", "ZrS₂ ends, before relaxing and in one cell of its face, in S, Zr at 1.4 Å, S at 2.9 Å", "RuAl ends, before relaxing and in one cell of its face, in Ru, Al at 0.9 Å, Ru at 1.7 Å, Al at 2.6 Å"], "other_endings": ["in the same DFT with RuAl ending in Al, Ru at 0.9 Å, Al at 1.7 Å, Ru at 2.6 Å, which ranks 0.85 J/m² behind: electron barrier 0.21 eV, hole barrier 1.46 eV, dipole −0.73 eV and work of separation 1.17 J/m², with a bare work function of 4.65 eV for RuAl and Al–S nearest across (its joined cell's furthest atom, of S, moved 0.42 Å; less sure, for charge in r²SCAN's own bands)"], "bonding": "shortest distance across 2.16 Å (Ru–S, the film's atom first); contacts within 1.17 times their covalent radii and 0.7 Å of both atoms' shortest: Ru–S 14.9 per nm² at 2.16–2.48 Å, Al–S 6.4 per nm² at 2.54–2.62 Å, Ru–Zr 2.1 per nm² at 2.95 Å", "structure": {"cell_A": [[7.356, 0.0, 0.0], [-3.678, 6.37, 0.0], [0.0, 0.0, 46.08]], "symbols": "S Zr S S Zr S S Zr S S Zr S S Zr S S Zr S S Zr S S Zr S S Zr S S Zr S S Zr S S Zr S S Zr S S Zr S S Zr S S Zr S Al Ru Al Ru Al Ru Al Ru Al Ru Al Ru Al Ru Al Ru Al Ru Al Ru Al Ru Al Ru Al Ru Al Ru Al Ru Al Ru Al Ru Al Ru Al Ru Al Ru Al Ru", "substrate_atoms": 48, "positions_from_the_learned_potential_A": [[1.84, 1.05, 6.63], [3.67, 6.36, 8.07], [-0.0, 2.12, 9.5], [1.84, 1.06, 12.42], [0.0, 0.0, 13.87], [0.0, 2.12, 15.31], [1.84, 1.06, 18.28], [0.0, 0.0, 19.72], [0.0, 2.12, 21.16], [1.85, 1.07, 24.11], [-3.61, 6.29, 25.61], [-0.11, 2.18, 26.78], [-0.0, 4.24, 6.63], [5.51, 3.17, 8.07], [-1.84, 5.3, 9.5], [0.0, 4.25, 12.42], [-1.84, 3.19, 13.87], [-1.84, 5.31, 15.31], [0.0, 4.25, 18.28], [-1.84, 3.19, 19.72], [-1.84, 5.31, 21.16], [0.09, 4.2, 24.06], [5.47, 3.22, 25.38], [-1.69, 5.28, 27.02], [5.52, 1.05, 6.63], [-0.0, 6.36, 8.07], [3.68, 2.12, 9.5], [5.52, 1.06, 12.42], [3.68, 0.0, 13.87], [3.68, 2.12, 15.31], [5.52, 1.06, 18.28], [3.68, 0.0, 19.72], [3.68, 2.12, 21.16], [5.61, 1.02, 24.05], [0.05, 6.35, 25.34], [3.81, 2.02, 27.02], [3.68, 4.24, 6.63], [1.84, 3.17, 8.07], [1.84, 5.3, 9.5], [3.68, 4.25, 12.42], [1.84, 3.19, 13.87], [1.84, 5.31, 15.31], [3.68, 4.25, 18.28], [1.84, 3.19, 19.72], [1.84, 5.31, 21.16], [3.62, 4.28, 24.06], [1.95, 3.18, 25.64], [1.88, 5.31, 27.07], [5.06, 2.04, 39.45], [3.84, 4.16, 38.75], [2.61, 6.29, 37.85], [5.06, 2.04, 36.99], [3.83, 4.16, 36.16], [2.61, 6.28, 35.3], [5.06, 2.04, 34.45], [3.84, 4.16, 33.58], [2.61, 6.29, 32.7], [5.01, 2.04, 31.89], [3.84, 4.16, 30.96], [2.66, 6.34, 30.09], [5.07, 2.04, 29.38], [0.43, 1.97, 28.87], [1.39, 4.16, 39.45], [0.16, 6.28, 38.75], [2.61, 2.04, 37.85], [1.38, 4.16, 36.99], [0.16, 6.28, 36.16], [2.61, 2.04, 35.3], [1.38, 4.16, 34.45], [0.16, 6.28, 33.59], [2.59, 2.04, 32.73], [1.4, 4.17, 31.89], [0.17, 6.27, 31.0], [2.56, 2.03, 30.08], [1.42, 4.28, 29.41], [3.78, 4.16, 28.07], [-2.29, 6.28, 39.45], [0.16, 2.04, 38.75], [-1.07, 4.16, 37.85], [-2.3, 6.28, 36.99], [0.16, 2.04, 36.16], [-1.07, 4.16, 35.3], [-2.3, 6.28, 34.45], [0.15, 2.04, 33.66], [-1.07, 4.16, 32.7], [-2.28, 6.27, 31.88], [0.1, 2.05, 31.27], [-1.02, 4.08, 30.1], [-2.24, 6.1, 29.41], [0.14, 6.34, 28.31]], "relaxed_positions_A": [[1.84, 1.05, 6.63], [3.67, 6.36, 8.07], [-0.0, 2.12, 9.5], [1.84, 1.06, 12.42], [0.0, 0.0, 13.87], [0.0, 2.12, 15.31], [1.84, 1.06, 18.28], [0.0, 0.0, 19.72], [0.0, 2.12, 21.16], [1.86, 1.08, 24.18], [-3.58, 6.43, 25.86], [-0.05, 2.4, 26.82], [-0.0, 4.24, 6.63], [5.51, 3.17, 8.07], [-1.84, 5.3, 9.5], [0.0, 4.25, 12.42], [-1.84, 3.19, 13.87], [-1.84, 5.31, 15.31], [0.0, 4.25, 18.28], [-1.84, 3.19, 19.72], [-1.84, 5.31, 21.16], [0.11, 4.27, 24.05], [5.49, 3.26, 25.36], [-1.67, 5.27, 27.08], [5.52, 1.05, 6.63], [-0.0, 6.36, 8.07], [3.68, 2.12, 9.5], [5.52, 1.06, 12.42], [3.68, 0.0, 13.87], [3.68, 2.12, 15.31], [5.52, 1.06, 18.28], [3.68, 0.0, 19.72], [3.68, 2.12, 21.16], [5.65, 1.06, 24.1], [0.09, 6.41, 25.39], [3.85, 2.05, 27.04], [3.68, 4.24, 6.63], [1.84, 3.17, 8.07], [1.84, 5.3, 9.5], [3.68, 4.25, 12.42], [1.84, 3.19, 13.87], [1.84, 5.31, 15.31], [3.68, 4.25, 18.28], [1.84, 3.19, 19.72], [1.84, 5.31, 21.16], [3.68, 4.46, 24.14], [2.02, 3.24, 25.58], [1.86, 5.29, 27.11], [5.04, 2.0, 39.47], [3.81, 4.12, 38.77], [2.58, 6.25, 37.88], [5.03, 2.0, 37.01], [3.8, 4.12, 36.19], [2.58, 6.24, 35.32], [5.03, 2.0, 34.47], [3.8, 4.12, 33.57], [2.58, 6.26, 32.73], [4.98, 2.01, 31.9], [3.8, 4.12, 30.97], [2.63, 6.35, 30.08], [4.95, 2.02, 29.42], [0.3, 1.81, 28.86], [1.36, 4.12, 39.47], [0.13, 6.25, 38.77], [2.58, 2.0, 37.88], [1.35, 4.12, 37.01], [0.13, 6.25, 36.19], [2.58, 2.0, 35.32], [1.35, 4.12, 34.47], [0.13, 6.24, 33.59], [2.55, 1.99, 32.74], [1.38, 4.16, 31.9], [0.13, 6.25, 31.02], [2.46, 2.0, 30.08], [1.38, 4.23, 29.42], [3.75, 4.16, 28.07], [-2.32, 6.25, 39.47], [0.13, 2.0, 38.77], [-1.1, 4.12, 37.88], [-2.32, 6.24, 37.01], [0.13, 2.0, 36.19], [-1.1, 4.12, 35.32], [-2.33, 6.25, 34.47], [0.12, 2.0, 33.68], [-1.1, 4.13, 32.72], [-2.32, 6.22, 31.9], [0.09, 2.03, 31.3], [-1.04, 4.02, 30.1], [-2.22, 6.04, 29.44], [0.13, 6.3, 28.34]], "largest_force_eV_per_A": 0.058}, "notes_on_the_results": {"warnings": ["The Fermi level has reached r²SCAN's own conduction band, whose carriers hold it back, so the barriers are less sure. The edges are read just behind the relaxed atoms."]}, "run_times": ["structure search with the learned potential PET-MAD and D3 (90 atoms): 119 s on 16 vCPUs (Intel Xeon).", "r²SCAN+rVV10 potentials and edges of a bulk crystal in our DFT code (3 atoms): 11 s on 16 vCPUs (Intel Xeon).", "HSE06 band edges of a bulk crystal in our DFT code (3 atoms): 8 s on 16 vCPUs (AMD EPYC).", "r²SCAN+rVV10 relaxation of a slab in our DFT code, 5 runs (42 to 90 atoms): 28 to 942 s each on 16 vCPUs (AMD EPYC, Intel Xeon).", "r²SCAN+rVV10 single point of a slab in our DFT code, 5 runs (42 to 90 atoms): 35 to 450 s each on 16 vCPUs (AMD EPYC)."]}